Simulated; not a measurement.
{"property": "nucleation of a metal on a surface: a small cluster", "metal": "Re", "atoms": 2, "substrate": "bare Ge(100), with buckled dimers (p(2×2))", "series": ["Re clusters on bare Ge(100), with buckled dimers (p(2×2)), by the number of atoms", "Clusters of 2 atoms on bare Ge(100), with buckled dimers (p(2×2)), by the metal", "Clusters of 2 Re atoms, by the substrate"], "slab": "The slab was cut from the bulk crystal, with 7 atomic layers and an H-capped back. The lowest 2 layers and their H are held. Its cell has 72 atoms. The p(2×2) buckling stands in for the real face's closely related c(4×2).", "method": "Plane-wave PAW DFT, with a dipole correction, a 2×2 k-mesh shifted off Γ and 0.03 eV of Gaussian smearing, from which the energies are extrapolated to none. r²SCAN+rVV10 (cutoff 510 eV) chose the structures. PBEsol (510 eV) and rev-vdW-DF2 (510 eV) relaxed those again wherever they give a value, with no wider search. All are on r²SCAN+rVV10's lattice. HSE06+D3(BJ) (510 eV) gives single points on r²SCAN+rVV10's structures. In the DFT code each final energy had a search for lower electronic states with collinear spins, which doesn't try every magnetic order. There is no spin–orbit, zero-point or thermal term, and no vibrations were calculated. The free atom is in each method's lowest state, which needn't be the real atom's.", "search": "The learned potentials PET-MAD-S v1.6.0 and PET-OMat-S v1.0.0 (with D3) and a third one relaxed 486 random, grown and altered starts, some of them as deep as the lone adatom, and any that split or came within 4.3 Å of its periodic image was dropped. r²SCAN+rVV10 at 450 eV on a 1×1 k-mesh shifted off Γ began to relax 15 of their low structures, and went on with 5, of which 2 had the full settings. A potential also chose some of the relaxations' steps, but every structure here ends on DFT's own forces (at most 0.06 eV/Å, or 0.08 in the other relaxed methods). The lone adatom was relaxed from a structure that another search had found.", "definitions": "On the learned potentials most of this metal's clusters break bonds of this surface, so flat and heaped ones aren't compared. The energies are of the lowest structure that was met by relaxing clusters onto the surface, and include any reaction, so the binding against free atoms is only a lower bound. A positive binding is a gain.", "known_errors": "This method missed our own marks against measurements. In r²SCAN+rVV10, dimers' binding on metals had a median error of 47% (0.09 eV; always guessing the measured median gives 34%), too strong in 6 of 14, with the right sign in 10 of 11 changes over 0.1 eV. Lone atoms' binding, nearly all on metals, had a median error of 26% (0.53 eV; always guessing the measured median gives 15%), too strong in 21 of 26, with the right sign in 48 of 62 changes over 0.1 eV. Whether the flat cluster of six is the lower gave the observed wetting in 50 of 59 pairs, and wrongly said 'wets' in 9 and 'does not wet' in 0, while guessing that metals alone are wetted gets 50. No nitride, silica or passivated face was among these. A search of twice the effort from another seed, on 5 random pairs of this sort, ended over 0.1 eV lower for 3 of 10 structures and as much higher for 1 (by at most 0.6 eV, or 4% of that one's binding against free atoms).", "doubts": ["Some of these results are doubtful; see the notes after them."], "energies_eV": {"binding per atom, against lone adatoms": {"r²SCAN+rVV10": -0.05, "PBEsol": -0.23, "rev-vdW-DF2": -0.11, "HSE06+D3(BJ)": 0.01}, "energy per atom over the bulk metal": {"r²SCAN+rVV10": 1.7, "PBEsol": 1.52, "rev-vdW-DF2": 1.56}, "binding per atom, against free atoms": {"r²SCAN+rVV10": 6.26, "PBEsol": 7.27, "rev-vdW-DF2": 6.52, "HSE06+D3(BJ)": 5.73}}, "agreement_on_the_sign": {"binding per atom, against lone adatoms": "too close to tell, as a value is within 0.04 eV of zero"}, "structures_in_r²SCAN+rVV10": {"surface_cell_ang": [[11.31, 0.0], [0.0, 11.31]], "lowest": {"shape": "a line", "distances_between_neighbours_ang": [2.39], "each_atom's_nearest_in_the_slab_ang": ["Ge 2.40, Ge 2.56, Ge 2.64, Ge 2.70", "Ge 2.47, Ge 2.48, Ge 2.57, Ge 2.57, Ge 2.67"], "heights_over_the_clean_slab's_highest_atom_but_H_ang": [-2.14, -1.48], "slab_bonds_parted": {"Ge–Ge": 4}, "largest_move_of_a_slab_atom_but_H_ang": 2.49, "bader_charge_e": -0.11, "atoms'_Hirshfeld_moments_muB": [0.0, 0.0], "moment_of_the_cell_muB": 0.0, "highest_filled_and_lowest_empty_level_on_the_mesh_from_the_vacuum_eV": [-4.99, -4.52], "binding_within_the_cluster_lifted_off_and_frozen_eV": 2.29, "binding_of_that_frozen_cluster_to_the_slab_eV": 10.23, "distance_to_its_periodic_image_ang": 9.1, "atoms_from_its_middle_ang": ["Re 1.11 -0.31 -0.33", "Re -1.11 0.31 0.33"], "nearest_slab_atoms_ang": ["Ge 0.96 -0.18 -2.72", "Ge -1.93 0.11 2.65", "Ge -1.02 -1.93 -0.73", "Ge 2.70 1.62 -0.88", "Ge -3.07 1.26 -1.02", "Ge 0.43 2.37 0.25", "Ge 1.16 -2.90 0.19", "Ge 0.62 0.46 2.37", "Ge 3.79 -0.38 0.41", "Ge 2.22 -1.51 1.93", "Ge -2.49 -1.96 1.37"]}}, "states_in_HSE06+D3(BJ)": {"lowest": {"moment_of_the_cell_muB": 0.0, "highest_filled_and_lowest_empty_level_on_the_mesh_from_the_vacuum_eV": [-5.02, -4.33]}, "clean slab": {"band_edges_from_the_vacuum_on_a_2x2_mesh_through_Gamma_eV": [-5.05, -4.41]}}, "lone_adatom": {"binding_against_the_free_atom_eV": {"r²SCAN+rVV10": 6.31, "PBEsol": 7.5, "rev-vdW-DF2": 6.63, "HSE06+D3(BJ)": 5.72}, "in_r²SCAN+rVV10": {"each_atom's_nearest_in_the_slab_ang": ["Ge 2.40, Ge 2.51, Ge 2.59, Ge 2.59, Ge 2.63, Ge 2.69"], "heights_over_the_clean_slab's_highest_atom_but_H_ang": [-2.09], "slab_bonds_parted": {"Ge–Ge": 7}, "largest_move_of_a_slab_atom_but_H_ang": 4.24, "bader_charge_e": -0.18, "atoms'_Hirshfeld_moments_muB": [0.2], "moment_of_the_cell_muB": 1.0, "highest_filled_and_lowest_empty_level_on_the_mesh_from_the_vacuum_eV": [-4.72, -4.41]}}, "free_atom's_unpaired_electrons": {"r²SCAN+rVV10": 5.0, "PBEsol": 5.0, "rev-vdW-DF2": 5.0, "HSE06+D3(BJ)": 5.0}, "bulk_metal_cohesive_energy_eV": {"r²SCAN+rVV10": 7.96, "PBEsol": 8.79, "rev-vdW-DF2": 8.08}, "clean_slab_in_r²SCAN+rVV10": {"band_edges_from_the_vacuum_on_a_2x2_mesh_through_Gamma_eV": [-4.95, -4.65]}, "notes_on_the_results": {"doubts": ["The lone adatom lies 2.1 Å below the slab's highest atom but H, and so in the surface or a hollow of it.", "An atom of the lowest cluster lies 2.1 Å below the slab's highest atom but H, and so in the surface or a hollow of it.", "The cluster that the energies use lies wholly beneath the slab's top layer, so they say nothing of how the metal binds to this surface or wets it.", "On the learned potentials, bonds of the slab parted under 91% of the clusters of four that were let down on it. Such structures are many, so a lower one may well have been missed, for the lone adatom too.", "The program questioned the state or energy of the lowest cluster in HSE06+D3(BJ) (dispersion_reference_change)."]}, "run_times": ["relaxations with a learned potential, and not DFT, 3 runs (73 to 74 atoms): 4 to 21 s each on one shared H100.", "search for a cluster's structures on the learned potential PET-MAD-S v1.6.0, 2 runs (73 to 74 atoms): 243 to 599 s each on 8 vCPUs (AMD EPYC, Intel Xeon).", "search for a cluster's structures on the learned potential PET-OMat-S v1.0.0, 2 runs (73 to 74 atoms): 260 to 533 s each on 8 vCPUs (AMD EPYC, Intel Xeon).", "r²SCAN+rVV10 points of a first look at a cluster, in the DFT code, 12 runs (73 to 74 atoms): 14 to 27 s each on one H100.", "r²SCAN+rVV10 points of a first look at a cluster (first steps chosen on PET-MAD-S v1.6.0, corrected to them), in the DFT code, 5 runs (73 to 74 atoms): 23 to 30 s each on one H100.", "r²SCAN+rVV10 points of a first look at a cluster (first steps chosen on PET-OMat-S v1.0.0, corrected to them), in the DFT code, 5 runs (73 to 74 atoms): 18 to 29 s each on one H100.", "r²SCAN+rVV10 points that relax a cluster (first steps chosen on PET-OMat-S v1.0.0, corrected to them), in the DFT code, 2 runs (73 to 74 atoms): 17 to 24 s each on one H100.", "r²SCAN+rVV10 points that relax a cluster, with the search for lower states (first steps chosen on PET-OMat-S v1.0.0, corrected to them), in the DFT code, 2 runs (73 to 74 atoms): 33 to 74 s each on one H100.", "search for a cluster's structures at the lone adatom's depth, on the learned potential PET-MAD-S v1.6.0, 2 runs (74 atoms): 107 to 163 s each on 16 vCPUs (AMD EPYC).", "search for a cluster's structures at the lone adatom's depth, on the learned potential PET-OMat-S v1.0.0, 2 runs (74 atoms): 80 to 91 s each on 16 vCPUs (AMD EPYC, Intel Xeon).", "r²SCAN+rVV10 points that relax a cluster (first steps chosen on PET-MAD-S v1.6.0, corrected to them), in the DFT code, 4 runs (73 to 74 atoms): 19 to 25 s each on one H100.", "r²SCAN+rVV10 points that relax a cluster, with the search for lower states (first steps chosen on PET-MAD-S v1.6.0, corrected to them), in the DFT code, 2 runs (73 to 74 atoms): 43 to 82 s each on one H100.", "PBEsol points that relax a cluster, with the search for lower states (first steps chosen on PET-MAD-S v1.6.0, corrected to them), in the DFT code, 2 runs (73 to 74 atoms): 34 to 35 s each on one H100.", "rev-vdW-DF2 points that relax a cluster, with the search for lower states (first steps chosen on PET-MAD-S v1.6.0, corrected to them), in the DFT code, 2 runs (73 to 74 atoms): 35 to 45 s each on one H100.", "HSE06+D3(BJ) single point of a cluster on its slab, with the search for lower states, in the DFT code, 3 runs (73 to 74 atoms): 49 to 58 s each on one H100.", "r²SCAN+rVV10 single points of a cluster lifted off its slab, with the search for lower states, in the DFT code (2 atoms): 23 s on one H100.", "r²SCAN+rVV10 relaxation of a clean slab (72 atoms): 172 s on 16 vCPUs (AMD EPYC).", "test of whether clusters break a slab's bonds, on the learned potential PET-MAD-S v1.6.0 (76 atoms): 112 s on 4 vCPUs (Intel Xeon).", "test of whether clusters break a slab's bonds, on the learned potential PET-OMat-S v1.0.0 (76 atoms): 165 s on 4 vCPUs (AMD EPYC).", "drawing of a cluster's random starts, 5 runs (73 to 75 atoms): 2 to 3 s each on 4 vCPUs (AMD EPYC, Intel Xeon).", "PBEsol relaxation of a clean slab, 2 runs (72 atoms): 30 to 645 s each on 16 vCPUs (AMD EPYC, Intel Xeon).", "rev-vdW-DF2 relaxation of a clean slab, 2 runs (72 atoms): 38 to 236 s each on 16 vCPUs (AMD EPYC).", "r²SCAN+rVV10 points that relax a cluster, with the search for lower states, in the DFT code, 2 runs (73 atoms): 18 to 34 s each on one H100.", "PBEsol points that relax a cluster, with the search for lower states, in the DFT code (73 atoms): 34 s on one H100.", "rev-vdW-DF2 points that relax a cluster, with the search for lower states, in the DFT code (73 atoms): 39 s on one H100.", "r²SCAN+rVV10 single point of a clean slab, with the search for lower states, in the DFT code (72 atoms): 139 s on 16 vCPUs (AMD EPYC).", "r²SCAN+rVV10 states of a free atom in the DFT code (1 atoms): 32 s on 8 vCPUs (AMD EPYC).", "r²SCAN+rVV10 relaxation of a bulk metal in the DFT code (2 atoms): 18 s on 8 vCPUs (AMD EPYC).", "r²SCAN+rVV10 single point of a clean slab, for its band edges, in the DFT code (72 atoms): 9 s on one H200.", "PBEsol single point of a clean slab, with the search for lower states, in the DFT code (72 atoms): 320 s on 16 vCPUs (Intel Xeon).", "PBEsol states of a free atom in the DFT code (1 atoms): 14 s on 8 vCPUs (AMD EPYC).", "PBEsol relaxation of a bulk metal in the DFT code (2 atoms): 11 s on 8 vCPUs (AMD EPYC).", "rev-vdW-DF2 single point of a clean slab, with the search for lower states, in the DFT code (72 atoms): 114 s on 16 vCPUs (AMD EPYC).", "rev-vdW-DF2 states of a free atom in the DFT code (1 atoms): 25 s on 8 vCPUs (AMD EPYC).", "rev-vdW-DF2 relaxation of a bulk metal in the DFT code (2 atoms): 15 s on 8 vCPUs (AMD EPYC).", "HSE06+D3(BJ) single point of a clean slab, with the search for lower states, in the DFT code (72 atoms): 42 s on one H200.", "HSE06+D3(BJ) states of a free atom in the DFT code (1 atoms): 29 s on 8 vCPUs (AMD EPYC).", "HSE06+D3(BJ) single point of a clean slab, for its band edges, in the DFT code (72 atoms): 19 s on one H200."]}